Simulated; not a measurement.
{"formula": "NaSr3RhO6", "space_group": "R-3c", "property": "a calculation that gave no result", "of": {"calculation": "the phonons' Boltzmann equation", "settings": {"functional": "r2SCAN", "temperature": 300, "grain": 100}}, "method": {"name": "the phonons' Boltzmann equation, for the crystal as relaxed in r²SCAN", "program": "dft"}, "notes": ["The remaining notes are on the crystal's structure and ground state.", "Without a U, r²SCAN can turn an insulating oxide or halide with moments into a metal.", "r²SCAN can give a metal moments that are too large, or that the real one lacks, and can choose the wrong order."], "caution": "The crystal's structure or ground state is in some doubt; see the notes after the results.", "structure": {"cell": {"a": 9.604, "c": 11.505}, "sites": [["Na", "6a", 0, 0, 0.25], ["Sr", "18e", 0.36, 0, 0.25], ["Rh", "6b", 0, 0, 0], ["O", "36f", 0.0229, 0.1784, 0.4]], "relaxed_in": "r²SCAN", "starting_structure": "a guess, made by putting other elements into another crystal's structure, and relaxing or resizing it with learned potentials"}, "ground_state": {"method": "r²SCAN", "program": "dft", "energy_above_hull_meV_per_atom": 0, "magnetic_order": "ferromagnetic", "kind_of_order_is_decided_in_this_method": false}, "notes_on_the_results": {"notes": ["The conductivity isn't settled, since the calculation of too many of the first displaced supercells failed.", "The remaining notes are on the crystal's structure and ground state.", "The magnetic order is undecided, since the lowest states are too close to rank with confidence.", "A distortion to a lower symmetry strains the crystal by up to 0.8% and shifts atoms by up to 0.04 Å, which is averaged out in the structure that is given.", "The ground state leaves out spin–orbit coupling, which is strong on Rh, and can change or remove the moments, and with them the order and any gap."]}, "run_times": {"this_calculation": ["Drawing of randomly displaced supercells: 6 s on 4 vCPUs (AMD EPYC).", "r²SCAN single point, out of memory, 2 runs (440 atoms, 2×2×2 k-mesh, spin-polarised): 9 to 11 s each on 16 vCPUs (Intel Xeon).", "r²SCAN single point, 2 runs (264 atoms, 12 k-points, spin-polarised): 24 min each on 16 vCPUs (Intel Xeon).", "Together these used 13 vCPU-hours."]}}